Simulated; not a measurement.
{"material": "amorphous Si₁₃Ge₁₀Sb₁₀Te₃₄.₈S₃₂.₂", "family": "chalcogenide glasses", "design": {"Ge": 10, "As": 0, "Sb": 10, "Si": 13, "Ga": 0, "chalcogens": {"Te": 52, "S": 48}}, "nominal_atomic_percent": {"Si": 13, "Ge": 10, "Sb": 10, "Te": 34.84, "S": 32.16}, "method": "One small cell of this glass, which a learned potential quenched from the melt. r²SCAN-D3 in the DFT code relaxed the atoms without spin, in a cell whose volume the potential had set, and HSE06 was run on the result. A gap lies between a cell's highest filled and lowest empty levels at Γ. The gap without tail states leaves about four orbitals per hundred atoms out of each band. The formation energy is from the elements' crystals, with no correction. The quench is many orders of magnitude faster than any real melt's, and the glass has no hydrogen or pores, so a deposited film may be denser or lighter. This composition may crystallise or unmix when it is really melted. In tests r²SCAN-D3 lowered the potential's resting cells by 20 to 75 meV/atom, so the potential's structures are approximate.", "check_against_measurements": "None of these values has been checked against measurements.", "atoms_in_the_cell": {"Ge": 8, "S": 26, "Sb": 8, "Si": 11, "Te": 28}, "shows_crystalline_order": false, "formation_energy_ev_per_atom": -0.241, "r2scan_gap_ev": 0.787, "r2scan_gap_without_tail_states_ev": 1.436, "hse06_gap_ev": 1.116, "hse06_gap_without_tail_states_ev": 1.864, "relaxation": {"converged": true, "steps": 16, "energy_change_ev": -2.228, "largest_force_left_ev_per_angstrom": 0.039}, "structure_from_the_learned_potential": {"cubic_cell_side_angstrom": 13.85, "positions_angstrom": {"Ge": [[10.087, 1.679, 1.352], [0.152, 7.08, 12.805], [4.82, 1.417, 7.573], [9.323, 10.107, 10.63], [11.917, 1.642, 13.107], [8.112, 6.407, 6.623], [2.379, 6.251, 13.699], [10.815, 4.112, 5.618]], "S": [[3.636, 4.298, 3.607], [7.044, 3.06, 12.615], [11.415, 5.665, 4.065], [8.402, 0.334, 0.59], [5.907, 2.294, 2.009], [9.948, 1.525, 11.382], [2.792, 7.186, 1.907], [3.615, 5.483, 9.062], [1.605, 10.018, 5.283], [13.485, 1.738, 8.8], [12.73, 9.197, 3.548], [9.68, 10.053, 6.902], [6.145, 5.405, 1.204], [0.362, 4.553, 2.208], [13.236, 0.104, 11.986], [3.841, 10.723, 1.078], [1.087, 6.218, 4.899], [2.812, 2.463, 7.268], [10.365, 11.834, 11.715], [7.28, 13.588, 11.333], [9.228, 3.823, 1.425], [12.9, 3.393, 11.913], [10.97, 8.699, 9.936], [12.681, 8.379, 6.923], [9.415, 13.248, 8.603], [2.165, 1.973, 10.768]], "Sb": [[5.77, 5.471, 10.237], [4.025, 11.266, 12.507], [1.112, 10.007, 2.821], [10.263, 11.525, 3.548], [6.438, 8.885, 3.281], [8.071, 11.131, 8.444], [4.859, 12.891, 1.754], [4.645, 7.852, 6.788]], "Si": [[9.325, 13.381, 10.697], [13.343, 9.833, 5.487], [2.798, 7.189, 10.061], [2.004, 5.61, 3.075], [7.208, 3.571, 0.865], [8.134, 1.241, 12.568], [13.398, 4.912, 4.161], [0.028, 1.81, 10.909], [1.736, 1.386, 8.756], [4.608, 3.989, 1.723], [11.382, 9.647, 8.102]], "Te": [[4.126, 7.608, 12.208], [11.605, 6.139, 13.335], [0.327, 6.805, 10.239], [11.749, 12.248, 1.263], [8.665, 7.526, 4.272], [4.828, 13.218, 9.216], [0.345, 12.77, 2.516], [10.177, 5.318, 7.8], [10.349, 0.623, 3.846], [12.689, 12.268, 5.993], [5.66, 0.481, 5.289], [8.756, 2.573, 5.118], [3.061, 9.254, 8.638], [1.424, 10.88, 11.43], [2.26, 12.786, 8.299], [3.66, 0.131, 13.299], [3.276, 13.582, 4.003], [6.275, 4.585, 6.023], [0.021, 9.638, 13.419], [12.909, 11.589, 8.674], [5.594, 10.231, 5.61], [6.679, 3.171, 8.408], [8.093, 8.636, 12.394], [10.264, 8.429, 0.236], [7.808, 11.072, 2.109], [3.052, 3.712, 13.61], [6.869, 7.722, 8.675], [13.087, 2.894, 5.609]]}}, "structure_relaxed_by_dft": {"cubic_cell_side_angstrom": 13.85, "positions_angstrom": {"Ge": [[10.495, 2.22, 1.252], [0.047, 7.245, 12.87], [5.056, 1.085, 7.493], [9.297, 10.088, 10.662], [11.681, 2.207, 12.624], [8.147, 5.974, 6.569], [2.23, 6.385, 13.744], [10.835, 3.62, 5.606]], "S": [[3.883, 4.314, 3.488], [7.435, 3.513, 12.405], [11.455, 5.119, 3.962], [8.881, 0.802, 0.34], [6.049, 2.486, 1.655], [9.843, 1.583, 10.821], [2.505, 7.085, 2.031], [3.742, 5.625, 9.413], [1.82, 9.831, 5.319], [13.515, 1.613, 8.786], [12.822, 9.102, 3.74], [9.673, 9.891, 7.025], [6.19, 5.656, 0.979], [0.527, 4.075, 2.224], [13.154, 0.526, 12.244], [3.762, 10.82, 0.968], [1.089, 5.753, 4.953], [2.895, 1.959, 7.137], [10.094, 12.002, 11.58], [7.077, 0.053, 11.456], [9.257, 4.194, 1.498], [12.945, 3.707, 11.465], [11.108, 8.882, 10.08], [12.903, 8.648, 7.216], [8.692, 13.181, 8.443], [2.229, 1.972, 10.679]], "Sb": [[5.998, 5.75, 10.346], [3.85, 11.4, 12.393], [1.158, 9.952, 2.834], [10.182, 11.401, 3.93], [6.493, 8.679, 3.419], [7.872, 10.836, 8.433], [4.832, 12.99, 1.596], [4.706, 7.903, 6.86]], "Si": [[8.956, 13.451, 10.512], [13.584, 9.858, 5.588], [2.868, 7.367, 10.287], [2.026, 5.31, 3.106], [7.368, 3.878, 0.693], [8.28, 1.568, 12.352], [13.444, 4.421, 4.128], [0.1, 1.939, 10.861], [1.77, 1.181, 8.736], [4.736, 4.163, 1.534], [11.458, 9.871, 8.225]], "Te": [[3.914, 7.971, 12.517], [11.697, 6.138, 13.712], [0.409, 6.931, 10.332], [11.583, 12.12, 1.578], [8.731, 7.207, 4.371], [4.653, 12.914, 9.207], [0.209, 12.677, 2.754], [10.296, 5.107, 7.705], [10.066, 0.394, 3.637], [12.88, 12.325, 5.858], [5.535, 0.093, 5.029], [8.683, 2.199, 5.223], [3.441, 9.347, 8.859], [1.156, 11.083, 11.404], [1.978, 12.507, 8.618], [3.718, 0.295, 13.176], [3.154, 0.146, 3.613], [6.071, 4.376, 6.424], [13.779, 9.74, 13.577], [12.338, 12.172, 8.618], [5.655, 10.252, 5.605], [6.436, 3.286, 8.909], [8.161, 8.469, 12.368], [10.071, 8.279, 0.492], [7.991, 10.674, 2.146], [3.08, 3.903, 13.501], [7.134, 7.604, 8.448], [13.125, 2.393, 5.516]]}}, "run_times": ["a learned potential's quench at 0.5 K/ps in LAMMPS, 4 melts to a run, 4 runs (399 to 401 atoms): 6,942 to 7,009 s each on 4 vCPUs (AMD EPYC).", "a learned potential's quench of 6 small cells in LAMMPS (80 atoms): 204 s on 4 vCPUs (AMD EPYC).", "r²SCAN-D3 relaxation, 6 runs (79 to 81 atoms): 188 to 677 s each on 16 vCPUs (AMD EPYC, Intel Xeon).", "r²SCAN-D3 single point, 6 runs (79 to 81 atoms): 18 to 55 s each on 16 vCPUs (Intel Xeon).", "HSE06 single point, 6 runs (79 to 81 atoms): 104 to 221 s each on 16 vCPUs (AMD EPYC, Intel Xeon)."]}